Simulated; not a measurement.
{"formula": "La9InGe3S21", "space_group": "R3", "property": "band gap", "method": {"name": "HSE06, without phonons or spin–orbit coupling, but for the values that name the coupling", "program": "dft", "known_error": "In our tests on 150 semiconductors to which it gave 1 to 4 eV, HSE06 missed the measured gap by 0.3 eV on average, and was up to about 1 eV too narrow in ionic ones."}, "notes": ["Whether the gap is direct is left open, since the calculated cell is nearly 3 copies of a smaller one, whose bands it folds together."], "structure": {"cell": {"a": 18.019, "c": 17.584}, "sites": [["La", "9b", 0.0325, 0.1988, 0], ["La", "9b", 0.0353, 0.1878, 0.6625], ["La", "9b", 0.038, 0.2011, 0.3248], ["La", "9b", 0.1681, 0.7014, 0.4922], ["La", "9b", 0.1697, 0.7037, 0.1656], ["La", "9b", 0.1802, 0.7011, 0.8296], ["In", "3a", 0, 0, 0.4074], ["In", "3a", 0, 0, 0.9075], ["Ge", "9b", 0.0005, 0.6697, 0.0238], ["Ge", "9b", 0.0038, 0.3345, 0.5238], ["S", "9b", 0.0056, 0.6691, 0.8998], ["S", "9b", 0.0068, 0.3385, 0.3998], ["S", "9b", 0.0163, 0.5611, 0.4065], ["S", "9b", 0.0245, 0.1346, 0.4855], ["S", "9b", 0.0242, 0.1354, 0.8276], ["S", "9b", 0.025, 0.566, 0.7411], ["S", "9b", 0.0248, 0.5695, 0.0733], ["S", "9b", 0.0267, 0.1464, 0.1583], ["S", "9b", 0.121, 0.3529, 0.9077], ["S", "9b", 0.1234, 0.3607, 0.239], ["S", "9b", 0.1247, 0.3521, 0.5743], ["S", "9b", 0.1335, 0.1117, 0.9861], ["S", "9b", 0.1362, 0.1092, 0.3272], ["S", "9b", 0.1472, 0.1202, 0.6579]], "relaxed_in": "r²SCAN", "starting_structure": "a guess, made by putting other elements into another crystal's structure, and relaxing or resizing it with learned potentials"}, "values": {"band_gap_eV": 2.87, "gap_type": null, "least_direct_gap_eV": null, "band_gap_with_spin_orbit_eV": 2.83}, "ground_state": {"method": "r²SCAN", "program": "dft", "energy_above_hull_meV_per_atom": 0, "band_gap_eV": 2.35, "magnetic_order": "none"}, "notes_on_the_results": {"notes": ["The gap with spin–orbit coupling is HSE06's, less the 0.04 eV that the coupling takes from the gap in r²SCAN on this structure."]}, "run_times": {"this_property": ["HSE06 single point with band energies (68 atoms, 4 k-points, bands at 2 k-points): 7.2 min on 32 vCPUs (Intel Xeon).", "r²SCAN+SOC single point with band energies (68 atoms, 2×2×2 k-mesh, with a search for the band edges over many further k-points): 24 min on 16 vCPUs (Intel Xeon).", "Together these used 10 vCPU-hours.", "Of these, the runs added for a study of the band edges with spin–orbit coupling (methods run: r²SCAN+SOC) used 6.5 vCPU-hours.", "A calculation may also rest on runs that weren't added for it."]}}